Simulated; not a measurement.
{"reaction": "Al(CH3)2Cl + GeH4 → AlH(CH3)Cl + GeH3CH3", "what": "Exchange of ligands in the gas: CH3 on Al changes places with H on the Ge of GeH4.", "about": "One reaction of two uncharged molecules in the gas. The first is a precursor for atomic layer or chemical vapour deposition, a fragment of one or the product of its earlier exchanges, and the other a co-reactant, etchant, by-product or radical that it may meet. Such reactions run where doses overlap, and are only analogues of those on a surface. The reaction was listed by rule, so the same pair may react faster in another way, and its molecules may never have been made. Each is taken as a monomer, though some, such as BH3 and many of Al's, dimerise. Formulas show which atoms are joined, and no multiple bonds.", "method": {"program": "PySCF 2.15.1, in Gaussian basis sets with density fitting. Elements beyond Kr have scalar-relativistic core potentials, and lighter ones no relativity.", "search": "The learned potential OrbMol-v2 searched each molecule's shapes, conformers and spins. It sought the path from random guesses with the bonds half made, and by drawing the free molecules together, and followed each saddle down on both sides. Isomers of one complex are taken to interconvert freely.", "structures": "The lowest few forms of each molecule and the lowest path's saddles were relaxed in ωB97X-D3(BJ), in def2-TZVP with def2-SVP on C and H. So were that path's intermediates, and the reactants' complex and the deepest one where the potential binds them by over 34 kJ/mol, in one whole spin. That functional also gave the harmonic vibrations (by finite differences), the dipoles, the Mayer bond orders and the Hirshfeld charges, whose free atoms are spherical, spin-restricted Hartree–Fock ones.", "energies": "Single points on those structures in def2-TZVPD, with no counterpoise correction. ωB97M-V is the main method, and each molecule has the spin that is lowest in it. Open shells are unrestricted, and so is a singlet saddle, pair's complex or molecule with a partly filled d shell, where ωB97X-D3(BJ) finds that lower. Those states were tested for stability only in that functional, from which the others start. The d⁰ molecules of Cr, Ru and Os were tested too, unless a doubt says otherwise, but are taken as open shells only where all four functionals prefer that by 8 kJ/mol or more, since exact exchange favours it. Other singlet molecules are restricted and untested. r²SCAN has no exact exchange, and usually puts barriers too low. Spin–orbit coupling is left out, but for the levels of free O, OH and halogen atoms, which are from separate first-order PBE0 runs in our DFT code.", "CCSD(T)": "On restricted Hartree–Fock orbitals with a frozen core, in def2-TZVPP, plus MP2's change on going to def2-QZVPP. It isn't extrapolated to a complete basis. Transition metals' outer s and p shells, and the d shells of Ga to Br and In to I, are correlated in these valence bases with no counterpoise correction, which overbinds their saddles and complexes (by up to 26 kJ/mol, or 39%, in a few tests in MP2).", "thermal_terms": "Ideal gases at 1 bar, of rigid rotors with unscaled harmonic vibrations, each in one conformer. The entropy of modes under about 100 cm⁻¹ is damped by Grimme's formula. All the methods share these terms.", "rates": "Transition-state theory from the free reactants over each saddle, with Eckart's tunnelling. That is in series with their meeting, as hard spheres 5 Å across, and with the products' parting, by detailed balance with such a meeting (or for a single product, with its falling apart at kT/h). They're forward rates, in the limit of high pressure, with any complex in a steady state. An error of 10 kJ/mol changes one eightfold at 300 °C. The shared entropies' error can be tenfold too, and isn't in the spread."}, "known_errors": ["Against measurements on small molecules, ωB97M-V missed three of our five marks. Its reaction enthalpies are off by 7 kJ/mol on average (8%) in 27 cases with no transition metal, which passed, and by 20 (24%) in 14 with one, which missed. Its 16 rates of abstraction are off threefold on average, which passed. Its 12 other rates are off twentyfold, and their changes between like cases by 106%, which missed. The worst are its only two of transition metals: Ti(NMe2)4 with NH3 is ten million times too slow, for no known reason, and Fe(CO)4 with H2, which changes spin, 20,000 times too fast. Its 20 activation energies are off by 7 kJ/mol (42%), which missed. In that order CCSD(T), which lacks that Ti case, is off by 6%, 16%, elevenfold, eightfold and 21%. Four more cases have no calculated rate. Nearly all the rates are of silanes and germanes, and none is of Mo, W, Ru, Rh or Ir, nor of an exchange between centres, a silylation, an addition to an oxo or a transfer of O.", "In 47 random cases with a rate, most of them small, a separate search from other random starts gave one over ten times higher in 1 (2%), by 300,000 times, and over ten times lower in 2.", "DFT refines only the potential's lowest saddle for a stage, unless that fails. "], "molecules": {"Al(CH3)2Cl": {"spin": "singlet", "reacting_bonds": ["Al–C 1.94 Å, order 1.10"], "charges_e": ["Al +0.58"], "dipole_D": 2.18, "symmetry_number": 2}, "GeH4": {"spin": "singlet", "reacting_bonds": ["Ge–H 1.53 Å, order 0.96"], "charges_e": ["Ge +0.24"], "dipole_D": 0.0, "symmetry_number": 12}, "AlH(CH3)Cl": {"spin": "singlet", "reacting_bonds": ["Al–H 1.58 Å, order 0.95"], "charges_e": ["Al +0.55"], "dipole_D": 1.95, "symmetry_number": 1}, "GeH3CH3": {"spin": "singlet", "reacting_bonds": ["Ge–C 1.95 Å, order 1.06"], "charges_e": ["Ge +0.28"], "dipole_D": 0.73, "symmetry_number": 3}}, "reaction_enthalpy_at_298_K_kJ_mol": {"ωB97M-V": 21.6, "PW6B95-D3(BJ)": 21.2, "PBE0-D3(BJ)": 21.3, "r²SCAN-D4": 23.8, "CCSD(T)": 18.0, "range": "5.8 kJ/mol, 27% of their mean size", "signs": "agree"}, "of_which_zero_point_kJ_mol": 2.6, "reaction_entropy_at_298_K_J_mol_K": 10.2, "ωB97M-V_reaction_free_energy_at_1_bar_kJ_mol": {"100 °C": 17.5, "200 °C": 15.9, "300 °C": 14.3, "400 °C": 12.7}, "paths": [{"whole_spin": "singlet", "tries": 128, "path": "The lowest found. A lower one may exist.", "stages": [{"saddle_between": "the reactants' complex and the products' complex, by descents on the potential, whose saddle is like this one", "imaginary_mode_cm-1": "371i", "enthalpy_over_the_free_reactants_at_298_K_kJ_mol": {"ωB97M-V": 120.9, "PW6B95-D3(BJ)": 110.5, "PBE0-D3(BJ)": 105.7, "r²SCAN-D4": 106.5, "CCSD(T)": 121.6, "range": "15.9 kJ/mol, 14% of their mean size", "signs": "agree"}, "of_which_zero_point_kJ_mol": 10.4, "entropy_at_298_K_J_mol_K": -159.7, "parting": ["Al–C 2.07 Å, order 0.69", "Ge–H 1.83 Å, order 0.38"], "forming": ["Al–H 1.65 Å, order 0.51", "Ge–C 2.37 Å, order 0.45"], "other_bonds_between_the_two": ["Al–Ge 2.69 Å, order 0.31"], "charge_on_the_first_reactants_atoms_e": -0.07, "structure_Å": "Al 0.00 0.00 0.00; C 1.42 -0.78 1.07; H 1.04 -1.63 1.66; H 1.84 -0.05 1.78; H 2.25 -1.15 0.44; C -0.71 -1.37 -1.38; H -1.01 -1.83 -0.41; H -0.10 -2.13 -1.89; H -1.66 -1.22 -1.92; Cl -1.74 0.85 0.86; Ge 0.39 0.31 -2.64; H -0.26 -0.60 -3.72; H 1.90 0.01 -2.63; H 0.01 1.73 -3.08; H 0.60 1.15 -1.03"}]}], "rates": {"°C": [100, 200, 300, 400], "log10_rate_constant_cm3_per_molecule_and_s": {"ωB97M-V": [-31.6, -27.8, -25.3, -23.6], "PW6B95-D3(BJ)": [-30.2, -26.7, -24.4, -22.8], "PBE0-D3(BJ)": [-29.5, -26.2, -24.0, -22.4], "r²SCAN-D4": [-29.6, -26.3, -24.0, -22.4], "CCSD(T)": [-31.7, -27.9, -25.4, -23.6], "range": [2.2, 1.7, 1.4, 1.2]}, "ωB97M-V_log10_chance_per_collision": [-22.1, -18.4, -16.0, -14.2], "ωB97M-V_limited_at_300_°C_by": "a saddle", "ωB97M-V_tunnelling_factor_at_the_highest_saddle": [1.1, 1.1, 1.0, 1.0]}, "run_times": ["search over shapes, conformers and spins, with the learned potential OrbMol-v2, 4 runs (5 to 10 atoms): 10 to 28 s each on 4 vCPUs (AMD EPYC, Intel Xeon).", "ωB97X-D3(BJ) relaxations and vibrations, and single points in four functionals, in PySCF, 4 runs (5 to 10 atoms): 24 to 141 s each on 4 vCPUs (AMD EPYC, Intel Xeon).", "search for a reaction's path, with the learned potential OrbMol-v2, 2 runs (15 atoms): 363 to 419 s each on 16 vCPUs (AMD EPYC).", "ωB97X-D3(BJ) saddle search and vibrations, and single points in four functionals, in PySCF (15 atoms): 306 s on 8 vCPUs (AMD EPYC).", "CCSD(T) in a triple-zeta basis, and MP2 in that and a quadruple-zeta one, in PySCF (15 atoms): 1,687 s on 16 vCPUs (Intel Xeon).", "CCSD(T) in a triple-zeta basis, and MP2 in that and a quadruple-zeta one, in PySCF (10 atoms): 167 s on 8 vCPUs (AMD EPYC).", "CCSD(T) in a triple-zeta basis, and MP2 in that and a quadruple-zeta one, in PySCF, 3 runs (5 to 8 atoms): 44 to 70 s each on 4 vCPUs (AMD EPYC, Intel Xeon)."]}